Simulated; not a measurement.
{"film": "amorphous In–Ga–Zn oxide (In:Ga:Zn = 3:1:2)", "defect": "an oxygen vacancy", "series": "Oxygen vacancies in amorphous In–Ga–Zn oxide (In:Ga:Zn = 3:1:2), from site to site", "method": "Plane-wave PAW DFT in our DFT code, at the one k-point (¼, ¼, ¼) and at the film's own fixed lattice. r²SCAN found the structures, with the middle of a smooth cutoff at 330 eV in the searches and then at 540 eV. HSE06, DD-PBE0 and HISS are single points at those structures, at 510 eV. DD-PBE0 has 1/ε∞ = 0.26 of exact exchange, by the film's calculated ε∞, and HISS is a double range-separated hybrid. An even number of electrons was relaxed without spin, and then tested for a lower magnetic state in r²SCAN, but in the hybrids only at saddles with a narrow gap. \"HSE06, relaxed\" is no single point, but has each structure converged again in HSE06. At each charge DFT relaxed starting structures about the site, and for a full shell that stayed there a learned potential proposed more. The lowest form at the site was taken, which needn't be the lowest in the cell. Where hops were searched, it then settled, step by step, into any lower minimum that it reaches with its electrons kept, either over less than 0.2 eV or, if that minimum is no hop away, by a way no higher than its lowest hop. Values are for the settled form unless they say otherwise. A vacancy lies at that O site of the perfect film which is left over when all O are matched to those by the least movement, so it can move while trapped electrons stay on some of the same metals. An ionised one often settles at another site, and its main level then includes that move. Annealing, which wasn't done, would let an ionised one find lower sites and the glass close up further about it, and so raise its levels. A hop moves an O or H by over 1.5 Å to another site, or changes what an H is bonded to. It keeps any trapped electrons at every minimum and saddle on its way, and in r²SCAN has a barrier back of at least 0.15 eV. Its barrier is r²SCAN's highest saddle over the start, with no zero-point energy or correction for images. Where it has several, those within 0.1 eV of that one were tested too, and some lower ones, as where its prefactor is large. Its rate adds the waiting time over any of them that lengthens the wait by a quarter or more in some method. An untested one may still be the slowest. A rate is along that one way, and counts no time in any minimum but the start. A hop's end may fall further. A single hop may be undone, so these aren't the activation energies of diffusion. Climbing-image nudged elastic bands (NEBs) ran towards the likeliest neighbouring minima. A saddle was sought at each hump, and any that converged was relaxed down both sides, until saddles, or NEBs with no hump, joined the two ends, or a few rounds had run. The lowest hops found are given, with each sort of end in turn. Rates are from harmonic transition-state theory with quantum modes and no thermal expansion, times Skodje and Truhlar's tunnelling factor for a parabolic barrier. A prefactor is one saddle's rate divided by exp(−barrier/kT), so it includes the zero-point energy, which the barrier leaves out. Every method's rate has r²SCAN's prefactor, in which any other mode within 15 cm⁻¹ of zero counts as 15. The modes are the whole cell's, at the lower cutoff. Structures and charges are r²SCAN's. In, Ga and Zn count as bonded to O within 2.65, 2.35 and 2.5 Å, and to H within 2.45, 2.2 and 2.25. A bond to O is broken or made if it passes that by 0.15 Å on both sides. Coordinates are in Å from the O, the vacant site, the H or the middle of two H.", "film's_making": "The film is modelled by 7 cubic, periodic and stoichiometric cells of 168 atoms, with no surface and no hydrogen of their own. A learned potential cooled each from a melt, at 10 K/ps from 1,900 to 700 K, at no pressure. 1 more of this film's cells was dropped for beginning to crystallise. r²SCAN relaxed the cells to zero pressure, though a cube keeps a shear stress of about 1 GPa, and aged them: it put a vacancy (neutral, and +2) or a proton at each O, or a hydride beside each metal atom, relaxed, undid that and relaxed again, and kept any form that was over 0.04 eV lower with no O–O or metal–metal bond. A wider search can still find lower ones. A sputtered or ALD film isn't made so, and its structure may differ.", "known_errors": "At 34 sites r²SCAN's search was repeated with twice the effort and another seed. Of their 50 lowest barriers, 37 stayed within 0.05 eV. The rest moved by a median of 24%, and three several-fold, mostly as the defect began in another form. At the full cutoff and with opposite finite differences, 12 hops' r²SCAN prefactors moved by 0.08 of a decade (root mean square; 20%), but the harmonic approximation itself wasn't tested. Converged again in cells eight times as large, in r²SCAN at the lower cutoff, 61 barriers moved by 0.10 eV (root mean square; 12% of their mean), and most where the defect rearranges the film widely. Nine more had saddles whose filled level lay over r²SCAN's conduction edge or within 0.3 eV of it, and at least four of those ionised. Even with their electrons kept at the defect, the nine fell by 25% on average (17% in HSE06 at those structures), and two by over 75%. At the same structures, 31 r²SCAN barriers differed in VASP by 0.05 eV (root mean square; 6%). Against the RPA at the same structures, 36 barriers of defects with H were on average 12% lower in r²SCAN, and 7 to 8% in HSE06 and DD-PBE0, while HISS's scattered by 12%. For 24 of bare vacancies, the root mean square difference was 5% in HSE06 and DD-PBE0, 10% in r²SCAN and 14% in HISS. ", "lab_check": "We found no measured barrier or rate that is known to be this defect's, so these values are unchecked. Models of films' anneals and transistors' drift that were built on like calculations have missed their tests against measurements.", "cell": {"atoms": "In36 Ga12 Zn24 O96", "side_Å": 12.93, "film's_density_g/cm³": 6.19}, "site": "cell 4, site 155 (In3Zn), an O that was chosen at random, apart from its cell's others, but its defect then led to a lower form of the cell, in which it needn't be a typical one", "charges": [{"charge": "+2", "start": {"vacant_O_site_in_the_perfect_film": {"its_metals_(and_how_many_O_each_has)": "Zn at 1.91 Å (4 O), In at 2.13 Å (5 O), In at 2.29 Å (5 O), In at 2.48 Å (5 O)", "Bader_charge_e": -1.27, "electron's_potential_energy_over_the_mean_at_O_eV": -0.19}}, "search": "12 relaxations at neighbouring places, 23 NEBs and 19 saddles", "hops": [{"hop": "the vacancy moves", "saddles_on_the_way": 1, "at_the_highest": "a rearrangement on the way", "film's_change": {"furthest_move": "O by 1.64 Å", "move_over_0.5_Å": "7 O and 2 In", "bonds_broken": "5 In–O and 1 Zn–O", "bonds_made": "5 In–O"}, "saddle": {"its_unstable_mode_moves_most": "O", "moving_O's_metals": "Zn at 1.85 Å (4 O), In at 2.06 Å (5 O), In at 2.06 Å (5 O)", "atoms_within_3.5_Å_of_the_moving_O_xyz": "O 0.00 0.00 0.00; Zn 0.10 -1.84 0.04; In -2.00 0.50 -0.07; In 1.20 1.67 0.12; O -1.41 1.67 -1.77; O -0.16 2.32 1.59; O 2.10 -1.96 0.16; O -1.21 -2.25 -1.53; In 0.32 0.59 -2.94; O 1.45 1.92 -1.96; O -2.62 -1.41 0.97; O 1.37 -1.23 -2.64; O 2.39 1.16 1.92; Ga 2.82 -1.35 -1.39", "imaginary_wavenumber_cm⁻¹": 78}, "end": {"metals_about_the_emptied_site": "In3Ga"}, "end_over_the_start_eV": {"r²SCAN": -0.22, "HSE06": -0.34, "DD-PBE0": -0.36, "HISS": -0.57, "HSE06, relaxed": -0.3}, "barrier_eV": {"r²SCAN": 0.21, "HSE06": 0.16, "DD-PBE0": 0.15, "HISS": 0.03, "HSE06, relaxed": 0.21}, "barrier's_range_across_methods": {"eV": 0.18, "percent_of_their_mean": 121}, "zero-point_change_eV": 0.02, "rates": {"100 °C": {"prefactor_THz": 1.2, "log10_of_the_rate_per_second": {"r²SCAN": 9.2, "HSE06": 9.9, "DD-PBE0": 10.1, "HSE06, relaxed": 9.3}, "range_in_decades": 0.9}, "250 °C": {"prefactor_THz": 1.4, "log10_of_the_rate_per_second": {"r²SCAN": 10.1, "HSE06": 10.6, "DD-PBE0": 10.7, "HSE06, relaxed": 10.1}, "range_in_decades": 0.7}, "400 °C": {"prefactor_THz": 1.4, "log10_of_the_rate_per_second": {"r²SCAN": 10.6, "HSE06": 11.0, "DD-PBE0": 11.1, "HSE06, relaxed": 10.6}, "range_in_decades": 0.5}}, "notes": ["No rate is given where the highest saddle counted, with its zero-point energy, is under 2kT, or where it would pass kT/h, as the theory then fails."]}, {"hop": "the vacancy moves", "saddles_on_the_way": 2, "film's_change": {"furthest_move": "O by 1.90 Å", "move_over_0.5_Å": "10 O and 2 In", "bonds_broken": "4 In–O and 2 Zn–O", "bonds_made": "5 In–O, 1 Ga–O and 1 Zn–O"}, "saddle": {"its_unstable_mode_moves_most": "O", "moving_O's_metals": "In at 2.08 Å (5 O), In at 2.14 Å (6 O), In at 2.16 Å (5 O)", "atoms_within_3.5_Å_of_the_moving_O_xyz": "O 0.00 0.00 0.00; In 0.95 -0.05 1.85; In 1.53 0.56 -1.39; In -1.72 -0.30 -1.26; O -0.34 0.69 -2.53; Zn 0.12 -2.46 -1.08; O 2.66 0.46 0.63; O 1.93 -1.72 -1.31; O -1.84 -2.28 -0.33; O -0.74 -0.94 2.69; O -2.84 0.90 0.01; In -1.80 2.42 0.93; O 0.05 2.46 2.15", "imaginary_wavenumber_cm⁻¹": 112}, "end": {"metals_about_the_emptied_site": "In4"}, "end_over_the_start_eV": {"r²SCAN": 0.07, "HSE06": 0.08, "DD-PBE0": 0.07, "HISS": 0.02, "HSE06, relaxed": 0.1}, "barrier_eV": {"r²SCAN": 0.58, "HSE06": 0.62, "DD-PBE0": 0.63, "HISS": 0.67, "HSE06, relaxed": 0.64}, "barrier's_range_across_methods": {"eV": 0.09, "percent_of_their_mean": 14}, "zero-point_change_eV": -0.01, "other_saddles_that_slow_it": [{"over_r²SCAN's_highest_eV": {"r²SCAN": -0.06, "HSE06": -0.12, "DD-PBE0": -0.13, "HISS": -0.2}, "imaginary_wavenumber_cm⁻¹": 129, "zero-point_change_eV": 0.01, "prefactor_THz": {"100 °C": 0.66, "250 °C": 0.71, "400 °C": 0.73}}], "rates": {"100 °C": {"prefactor_THz": 2.7, "log10_of_the_rate_per_second": {"r²SCAN": 4.4, "HSE06": 4.0, "DD-PBE0": 3.9, "HISS": 3.4, "HSE06, relaxed": 3.7}, "range_in_decades": 1.0}, "250 °C": {"prefactor_THz": 2.6, "log10_of_the_rate_per_second": {"r²SCAN": 6.5, "HSE06": 6.3, "DD-PBE0": 6.3, "HISS": 6.0, "HSE06, relaxed": 6.1}, "range_in_decades": 0.6}, "400 °C": {"prefactor_THz": 2.6, "log10_of_the_rate_per_second": {"r²SCAN": 7.7, "HSE06": 7.6, "DD-PBE0": 7.6, "HISS": 7.4, "HSE06, relaxed": 7.5}, "range_in_decades": 0.4}}, "notes": ["Its rates count the other saddle given too, while the barrier and the prefactor beside them are those of r²SCAN's highest alone. A height over it is from single points at both saddles, as the search left them, with spin tested only at a narrow gap. Relaxed HSE06 takes HSE06's."]}, {"hop": "the vacancy moves", "saddles_on_the_way": 4, "at_the_highest": "a rearrangement on the way", "film's_change": {"furthest_move": "O by 3.05 Å", "move_over_0.5_Å": "14 O, 5 In and 1 Ga", "bonds_broken": "9 In–O, 2 Ga–O and 5 Zn–O", "bonds_made": "10 In–O, 3 Ga–O and 2 Zn–O"}, "saddle": {"its_unstable_mode_moves_most": "O", "moving_O's_metals": "Zn at 1.93 Å (4 O), In at 2.15 Å (5 O), In at 2.22 Å (5 O)", "atoms_within_3.5_Å_of_the_moving_O_xyz": "O 0.00 0.00 0.00; Zn 0.05 -1.32 -1.40; In 0.79 1.95 -0.42; In -1.45 -0.91 1.41; In -2.25 0.69 -1.50; O -0.48 1.86 -2.04; O -2.60 -1.18 -0.32; Zn 2.73 -0.17 0.90; O -0.86 0.55 2.77; O 2.24 1.69 1.20; O -0.05 -3.09 -0.49; O 1.26 -0.66 -2.80; O -0.25 3.18 0.97; In 0.70 1.89 2.66", "imaginary_wavenumber_cm⁻¹": 90}, "end": {"metals_about_the_emptied_site": "InGaZn2"}, "end_over_the_start_eV": {"r²SCAN": 1.28, "HSE06": 1.2, "DD-PBE0": 1.18, "HISS": 0.96, "HSE06, relaxed": 1.24}, "barrier_eV": {"r²SCAN": 1.45, "HSE06": 1.42, "DD-PBE0": 1.42, "HISS": 1.32, "HSE06, relaxed": 1.46}, "barrier's_range_across_methods": {"eV": 0.14, "percent_of_their_mean": 10}, "zero-point_change_eV": 0.05, "rates": {"100 °C": {"prefactor_THz": 5.4, "log10_of_the_rate_per_second": {"r²SCAN": -6.9, "HSE06": -6.5, "DD-PBE0": -6.4, "HISS": -5.1, "HSE06, relaxed": -7.0}, "range_in_decades": 1.9}, "250 °C": {"prefactor_THz": 7.5, "log10_of_the_rate_per_second": {"r²SCAN": -1.1, "HSE06": -0.9, "DD-PBE0": -0.8, "HISS": 0.2, "HSE06, relaxed": -1.2}, "range_in_decades": 1.4}, "400 °C": {"prefactor_THz": 8.6, "log10_of_the_rate_per_second": {"r²SCAN": 2.1, "HSE06": 2.3, "DD-PBE0": 2.3, "HISS": 3.1, "HSE06, relaxed": 2.0}, "range_in_decades": 1.1}}}]}, {"charge": "0", "start": {"vacant_O_site_in_the_perfect_film": {"its_metals_(and_how_many_O_each_has)": "Zn at 1.91 Å (4 O), In at 2.13 Å (5 O), In at 2.29 Å (5 O), In at 2.48 Å (5 O)", "Bader_charge_e": -1.27, "electron's_potential_energy_over_the_mean_at_O_eV": -0.19}, "trapped_electrons": {"of_the_highest_filled_level": "In with 4 O has 18% (and gains 0.57 e), Zn with 3 O has 16% (and gains 0.34 e)", "closest_of_those_metals": "In–Zn at 2.70 Å, against 3.14 in the perfect film"}}, "search": "13 relaxations at neighbouring places, 20 NEBs and 21 saddles", "ionising": "It can give electrons to the conduction band. In r²SCAN the lowest such way found has its top 0.09 eV over the start. That is only an upper bound, and has no rate, since the band lies well over its true edge at this k-point. That way is lower than any hop that was found at this charge, so in r²SCAN it would probably ionise first.", "hops": [{"hop": "the vacancy moves", "saddles_on_the_way": 3, "film's_change": {"furthest_move": "O by 3.09 Å", "move_over_0.5_Å": "6 O, 6 In and 1 Zn", "bonds_broken": "5 In–O and 2 Ga–O", "bonds_made": "8 In–O and 1 Zn–O"}, "saddle": {"its_unstable_mode_moves_most": "O", "moving_O's_metals": "In at 2.08 Å (6 O), Ga at 2.08 Å (4 O), In at 2.58 Å (6 O), In at 2.60 Å (4 O)", "atoms_within_3.5_Å_of_the_moving_O_xyz": "O 0.00 0.00 0.00; In 0.18 -0.14 -2.07; Ga -1.91 0.38 0.74; In 0.18 -1.97 1.66; In -0.24 2.51 0.67; O -1.56 -0.78 2.20; O -0.75 -2.74 0.01; O 1.13 -0.46 2.80; O -3.09 -0.10 -0.62; O 1.88 2.46 0.71; O 1.92 1.17 -2.25; Zn 2.11 -2.22 -1.03; O -1.65 -1.09 -2.71; O -0.65 1.61 -3.00", "imaginary_wavenumber_cm⁻¹": 152}, "end": {"trapped_electrons": {"in_a_bond_whose_level_is_mixed_with_r²SCAN's_highest_valence_state,_or_lies_under_it": "In with 3 O (and gains 0.67 e), Ga with 3 O (and gains 0.54 e)", "closest_of_those_metals": "In–Ga at 2.63 Å, against 3.27 in the perfect film"}, "metals_about_the_emptied_site": "In2Ga"}, "end_over_the_start_eV": {"r²SCAN": 0.27, "HSE06": 0.32, "DD-PBE0": 0.29, "HISS": 0.23, "HSE06, relaxed": 0.35}, "barrier_eV": {"r²SCAN": 2.05, "HSE06": 2.19, "DD-PBE0": 2.21, "HISS": 2.33, "HSE06, relaxed": 2.24}, "barrier's_range_across_methods": {"eV": 0.28, "percent_of_their_mean": 13}, "zero-point_change_eV": -0.02, "rates": {"100 °C": {"prefactor_THz": 23.0, "log10_of_the_rate_per_second": {"HSE06": -16.3, "DD-PBE0": -16.4, "HISS": -18.2, "HSE06, relaxed": -16.9}, "range_in_decades": 1.9}, "250 °C": {"prefactor_THz": 22.0, "log10_of_the_rate_per_second": {"HSE06": -7.8, "DD-PBE0": -7.9, "HISS": -9.1, "HSE06, relaxed": -8.2}, "range_in_decades": 1.4}, "400 °C": {"prefactor_THz": 22.0, "log10_of_the_rate_per_second": {"HSE06": -3.1, "DD-PBE0": -3.2, "HISS": -4.1, "HSE06, relaxed": -3.4}, "range_in_decades": 1.1}}, "notes": ["At the saddle, in r²SCAN, the highest filled level lies over the conduction edge or within 0.3 eV of it, so in a larger cell the band may take its electrons."]}], "notes": ["At the start, in r²SCAN, the highest filled level lies over the conduction edge or within 0.3 eV of it, so in a larger cell the band may take its electrons."]}], "note_on_the_runs": "A run of rough relaxations has up to four, with the time of all and the steps of the longest.", "run_times": ["rough r²SCAN relaxations of a search, in our DFT code, 15 runs (167 atoms): 45 to 543 s each on 8 vCPUs (AMD EPYC).", "rough r²SCAN bands, with their saddles and descents, in our DFT code, 94 runs (167 atoms): 146 to 1,621 s each on 8 vCPUs (AMD EPYC, Intel Xeon).", "r²SCAN saddle search and single point, in our DFT code, 5 runs (167 atoms): 294 to 517 s each on 8 vCPUs (AMD EPYC, Intel Xeon).", "single points in HSE06, DD-PBE0, HISS, with the search for lower states, in our DFT code, 8 runs (167 atoms): 39 to 112 s each on one H200.", "HSE06 saddle search and single point, in our DFT code, 4 runs (167 atoms): 28 to 44 s each on one H200.", "r²SCAN relaxation and single point, in our DFT code, 4 runs (167 atoms): 262 to 323 s each on 8 vCPUs (AMD EPYC).", "HSE06 relaxation and single point, in our DFT code, 4 runs (167 atoms): 25 to 26 s each on one H200.", "the whole cell's rough r²SCAN force constants, by finite differences, in our DFT code, 6 runs (167 atoms): 160 to 202 s each on one H200.", "the whole cell's rough r²SCAN force constants, by finite differences, in our DFT code, 2 runs (167 atoms): 166 to 182 s each on one H100.", "single points in r²SCAN, HSE06, DD-PBE0, HISS, with the search for lower states, in our DFT code, 4 runs (167 atoms): 40 to 49 s each on one H100."]}